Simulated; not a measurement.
{"title": "Ordered monolayers of R–PO(OH)₂ (R = 1H,1H,2H,2H-perfluorodecyl) on bare Re(0001)", "method": "Plane-wave PAW DFT in VASP 6.6.1, at 0 K with no vibrations. rev-vdW-DF2 relaxed the structures, and r²SCAN+rVV10, optB88-vdW and BEEF-vdW are single points on those. The three vdW-DFs use VASP's recommended PAW datasets at 500 eV, and r²SCAN+rVV10 harder ones at 600 eV. The single points have real-space projectors, a dipole correction and on a metal a finer mesh of k-points than the relaxations. Smearing is Gaussian, of 0.15 eV on a metal and otherwise 0.03, and energies are extrapolated to none. At each density, rigid molecules with extended chains were packed from random starts, the learned potential PET-MAD-S with D3 relaxed and varied the best of those, and DFT relaxed the lowest few. The free molecule is the lowest of up to four conformers, with its chain extended. A second search on the potential began from the lowest arrangements of the heads and their protons that it had found with ethyl tails.", "known_errors": "This kind of calculation missed our marks against measured monolayers, each of which was compared at its measured density, or else at the one with the lowest energy per molecule. For 33 layers the change of work function was off by 0.5 to 0.6 eV (69 to 87%, by the functional), mostly too negative, which is about as poor as guessing one value. Only 8 of those were measured from a clean face, and there rev-vdW-DF2 was off by 0.4 eV (56%). The tilts of 22 were off by 23° (109%), mostly too large. The thicknesses of 13 were off by 18%, and the densities of 18 by 19%, both mostly too small. The energies are unchecked. A second, harder search of 55 random layers found a packing over 0.1 eV lower for 3 of them, by up to 0.3 eV (16%). It moved their changes of work function, which depend strongly on the packing, by about 0.14 eV (12%) on average, and by up to 1.6 eV. Finer k-points moved 16 layers' energies by at most 0.02 eV (0.3% on average). The layer is a perfect crystal with at most three molecules in its cell, on a flat face. So small a cell can space the heads unevenly, which overstates a layer's crowding. A real layer has disordered chains, domains and pinholes, and may rebuild the face, as thiolates do on Cu, Ag and Au by binding adatoms. The search started from the stated form of the head, with acidic protons free to move, so another form may be lower. No barrier to forming the layer, or to its falling apart, was calculated. The energies leave out the entropy that a gas loses on binding, and any solvent, so they don't by themselves say which density forms. ", "face": {"name": "bare Re(0001)", "made": "The slab was cut from the bulk crystal, with 4 atomic layers. The lowest 2 are held at the bulk's places. It keeps the lattice constants of r²SCAN+rVV10, and was relaxed again in each layer's own cell."}, "molecule": {"formula": "C₁₀H₆F₁₇O₃P", "smiles": "OP(=O)(O)CCC(F)(F)C(F)(F)C(F)(F)C(F)(F)C(F)(F)C(F)(F)C(F)(F)C(F)(F)F", "R": "1H,1H,2H,2H-perfluorodecyl"}, "equation": "R–PO(OH)₂ → RPO₃H* + ½ H₂", "notation": "* marks what is on the face, and a negative energy is downhill from the clean face and the gas. A tilt is from the face's normal, and the thickness runs from the clean face's highest atom to each molecule's highest, both other than H, and is averaged over the cell's molecules. The change of work function is that of the vacuum level over the face, against that under the slab.", "layers": [{"molecules_per_nm²": 3.81, "area_per_molecule_Å²": 26.2, "molecules_in_the_cell": 1, "k_points": "8×9", "energy_of_the_equation_per_molecule_eV": {"rev-vdW-DF2": -2.79, "r²SCAN+rVV10": -3.38, "optB88-vdW": -3.41, "BEEF-vdW": -2.33}, "energy_per_area_in_rev-vdW-DF2_eV_per_nm²": -10.6, "work_function_of_the_clean_slab_eV": {"rev-vdW-DF2": 5.27, "r²SCAN+rVV10": 5.18, "optB88-vdW": 5.26, "BEEF-vdW": 5.24}, "tilt_of_each_tail_degrees": [33], "thickness_Å": 15.4, "gauche_bonds_within_the_cell's_tails": 0, "each_molecule's_bonds_to_the_face_Å": ["O–Re 2.22, O–Re 2.26, O–Re 2.41"], "packings_relaxed_with_the_potential": 240, "DFT's_other_packings_above_it_eV_per_molecule": [0.0, 0.18]}, {"molecules_per_nm²": 3.05, "area_per_molecule_Å²": 32.8, "molecules_in_the_cell": 1, "k_points": "6×9", "energy_of_the_equation_per_molecule_eV": {"rev-vdW-DF2": -2.77, "r²SCAN+rVV10": -3.27, "optB88-vdW": -3.32, "BEEF-vdW": -2.41}, "energy_per_area_in_rev-vdW-DF2_eV_per_nm²": -8.4, "work_function_of_the_clean_slab_eV": {"rev-vdW-DF2": 5.26, "r²SCAN+rVV10": 5.17, "optB88-vdW": 5.25, "BEEF-vdW": 5.23}, "tilt_of_each_tail_degrees": [46], "thickness_Å": 13.6, "gauche_bonds_within_the_cell's_tails": 0, "each_molecule's_bonds_to_the_face_Å": ["O–Re 2.20, O–Re 2.24, O–Re 2.56"], "packings_relaxed_with_the_potential": 240, "DFT's_other_packings_above_it_eV_per_molecule": [0.01, 0.04]}, {"molecules_per_nm²": 2.54, "area_per_molecule_Å²": 39.3, "molecules_in_the_cell": 1, "k_points": "5×9", "energy_of_the_equation_per_molecule_eV": {"rev-vdW-DF2": -2.65, "r²SCAN+rVV10": -3.1, "optB88-vdW": -3.17, "BEEF-vdW": -2.29}, "energy_per_area_in_rev-vdW-DF2_eV_per_nm²": -6.7, "work_function_of_the_clean_slab_eV": {"rev-vdW-DF2": 5.28, "r²SCAN+rVV10": 5.17, "optB88-vdW": 5.26, "BEEF-vdW": 5.24}, "tilt_of_each_tail_degrees": [55], "thickness_Å": 12.1, "gauche_bonds_within_the_cell's_tails": 0, "each_molecule's_bonds_to_the_face_Å": ["O–Re 2.17, O–Re 2.23, O–Re 2.64"], "packings_relaxed_with_the_potential": 236, "DFT's_other_packings_above_it_eV_per_molecule": [0.07]}], "between_the_densities": {"molecules_per_nm²_with_the_lowest_energy_per_molecule": {"rev-vdW-DF2": 3.81, "r²SCAN+rVV10": 3.81, "optB88-vdW": 3.81, "BEEF-vdW": 3.05}, "one_density_is_within_0.05_eV_of_the_lowest_in_every_method": false, "energy_of_each_added_molecule_eV": {"from 2.54 to 3.05 per nm²": {"rev-vdW-DF2": -3.4, "r²SCAN+rVV10": -4.1, "optB88-vdW": -4.1, "BEEF-vdW": -3.0}, "from 3.05 to 3.81 per nm²": {"rev-vdW-DF2": -2.9, "r²SCAN+rVV10": -3.8, "optB88-vdW": -3.8, "BEEF-vdW": -2.0}}, "note": "An added molecule's energy is a small difference between two layers, which magnifies their errors several times."}, "structure_of_one_layer": {"molecules_per_nm²": 3.05, "cell_Å": [[-5.503, -4.766, 0.0], [4.127, -2.383, 0.0], [0.0, 0.0, 42.0]], "atoms_Å": ["Re 0.00 -3.18 1.00 held", "Re 1.38 -3.97 3.23 held", "Re -0.02 -3.18 5.53", "Re 1.34 -4.00 7.65", "Re -2.75 -3.18 1.00 held", "Re -1.38 -3.97 3.23 held", "Re -2.77 -3.19 5.52", "Re -1.40 -3.99 7.60", "Re 1.38 -0.79 1.00 held", "Re 2.75 -1.59 3.23 held", "Re 1.35 -0.81 5.53", "Re 2.75 -1.58 7.70", "Re 2.75 -3.18 1.00 held", "Re 0.00 -1.59 3.23 held", "Re 2.73 -3.18 5.57", "Re -0.02 -1.61 7.66", "Re -1.38 -5.56 1.00 held", "Re -4.13 -3.97 3.23 held", "Re -1.41 -5.58 5.53", "Re -4.14 -3.98 7.60", "O -1.21 0.72 9.88", "P -1.23 -0.70 10.45", "O -0.20 -1.69 9.89", "O -2.70 -1.35 10.19", "C -0.92 -0.58 12.22", "C 0.31 0.32 12.43", "C 0.74 0.29 13.88", "F 1.21 -0.97 14.20", "F -0.34 0.53 14.70", "C 1.86 1.33 14.22", "F 2.99 0.95 13.53", "F 1.48 2.55 13.74", "C 2.21 1.47 15.75", "F 2.60 0.24 16.20", "F 1.07 1.84 16.41", "C 3.32 2.52 16.09", "F 4.46 2.18 15.42", "F 2.91 3.74 15.64", "C 3.64 2.63 17.63", "F 2.50 2.96 18.29", "F 4.07 1.42 18.07", "C 4.73 3.70 17.99", "F 4.32 4.93 17.57", "F 5.88 3.38 17.33", "C 5.05 3.81 19.53", "F 3.92 4.14 20.21", "F 5.50 2.60 19.98", "C 6.14 4.88 19.90", "F 7.27 4.69 19.19", "F 5.68 6.13 19.66", "F 6.42 4.76 21.21", "H -3.41 -0.62 10.22", "H -0.76 -1.60 12.61", "H -1.81 -0.16 12.72", "H 0.07 1.35 12.14", "H 1.16 -0.01 11.81"]}, "run_times": ["rev-vdW-DF2 relaxation of a molecule in VASP, with the learned potential PET-MAD-S choosing the steps, 3 runs (37 atoms): 749 to 2,086 s each on 32 vCPUs (AMD EPYC).", "single points of a molecule in VASP, in rev-vdW-DF2, optB88-vdW, BEEF-vdW (37 atoms): 1,159 s on 32 vCPUs (AMD EPYC).", "single points of a molecule in VASP, in r²SCAN+rVV10 (37 atoms): 684 s on 32 vCPUs (AMD EPYC).", "rev-vdW-DF2 relaxation of a molecule in VASP, with the learned potential PET-MAD-S choosing the steps (2 atoms): 160 s on 8 vCPUs (AMD EPYC).", "single points of a molecule in VASP, in rev-vdW-DF2, optB88-vdW, BEEF-vdW (2 atoms): 206 s on 8 vCPUs (AMD EPYC).", "single points of a molecule in VASP, in r²SCAN+rVV10 (2 atoms): 183 s on 8 vCPUs (AMD EPYC).", "search over packings with the learned potential PET-MAD-S and D3, 18 runs (28 to 60 atoms): 144 to 681 s each on 16 vCPUs (AMD EPYC, Intel Xeon).", "rev-vdW-DF2 relaxation in VASP, with the learned potential PET-MAD-S choosing the steps, 11 runs (52 to 60 atoms): 1,281 to 4,861 s each on 32 vCPUs (AMD EPYC, Intel Xeon).", "rev-vdW-DF2 relaxation in VASP, with the learned potential PET-MAD-S choosing the steps, 8 runs (16 to 24 atoms): 692 to 1,358 s each on 16 vCPUs (AMD EPYC, Intel Xeon).", "single points in VASP, in rev-vdW-DF2, optB88-vdW, BEEF-vdW, 4 runs (52 to 60 atoms): 2,274 to 8,236 s each on 32 vCPUs (AMD EPYC, Intel Xeon).", "single points in VASP, in rev-vdW-DF2, optB88-vdW, BEEF-vdW, 4 runs (16 to 24 atoms): 2,708 to 4,204 s each on 16 vCPUs (AMD EPYC).", "single points in VASP, in r²SCAN+rVV10, 6 runs (16 to 60 atoms): 2,015 to 7,083 s each on 32 vCPUs (AMD EPYC, Intel Xeon).", "single points in VASP, in rev-vdW-DF2, with spin, 3 runs (52 to 60 atoms): 816 to 1,364 s each on 32 vCPUs (AMD EPYC, Intel Xeon)."]}